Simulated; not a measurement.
{"film": "amorphous In–Ga oxide (In:Ga = 3:1)", "defect": "an added N₂ molecule", "method": "Plane-wave PAW DFT in our DFT code, at the one k-point (¼, ¼, ¼) and at the film's own fixed lattice. r²SCAN found the structures, with the middle of a smooth cutoff at 330 eV in the searches and then at 540 eV. HSE06, DD-PBE0 and HISS are single points at those structures, at 510 eV. DD-PBE0 has 1/ε∞ = 0.255 of exact exchange, by the film's calculated ε∞, and HISS is a double range-separated hybrid. An even number of electrons was relaxed without spin, and then tested for a lower magnetic state in r²SCAN, but not in the hybrids. \"HSE06, relaxed\" is no single point, but has each structure converged again in HSE06. At each charge DFT relaxed starting structures about the site. Where a first round of those gave a form of the wanted sort, with an even number of electrons, a learned potential proposed more. The lowest form of that sort was taken, which needn't be the lowest in the cell. Where hops were searched, it then settled, step by step, into any lower minimum that it reaches with its charge kept, either over less than 0.2 eV or, if that minimum is no hop away, by a way no higher than its lowest hop. The film wasn't annealed about it. Only whole, neutral N₂ was searched. The first starts lay within about 3.5 Å of the chosen O, and were followed wherever they relaxed to. No dispersion correction was added, which would lower a molecule's energy in the film. Its turning and rattling are treated as harmonic vibrations, which is crude in a wide void. A hop moves the defect by over 1.5 Å, or changes which anions are bonded to each other. It keeps its charge all the way, and in r²SCAN has a barrier back of at least 0.15 eV. Ways on which the charge leaves for a band weren't aimed at, and don't count. A hop may only cross the void that it's in, and leaving that can take several times as much, so the lowest doesn't show how mobile it is. It starts beside its cell's widest void, so the barriers to leaving that are probably higher than those between narrower places. A hop's barrier is r²SCAN's highest saddle over the start, with no zero-point energy or correction for images. Where it has several, those within 0.1 eV of that one were tested too, and some lower ones, as where its prefactor is large. Its rate adds the waiting time over any of them that lengthens the wait by a quarter or more in some method. An untested one may still be the slowest. A rate is along that one way, and counts no time in any minimum but the start. A hop's end may fall further. A single hop may be undone, so these aren't the activation energies of diffusion. Rates are from harmonic transition-state theory with quantum modes and no thermal expansion, times Skodje and Truhlar's tunnelling factor for a parabolic barrier. A prefactor is one saddle's rate divided by exp(−barrier/kT), so it includes the zero-point energy, which the barrier leaves out. Every method's rate has r²SCAN's prefactor, in which any other mode within 15 cm⁻¹ of zero counts as 15. A hop is a site's lowest of its sort in r²SCAN, even where the defect would sooner ionise. A site has no value where none of that sort was converged, and may have none where its search suggests a lower one, so those that have one needn't be typical. Nor has it one in a method in which the hop is shallow, with a filled level at its start or a counted saddle over the conduction edge or within 0.3 eV of it. Of a site's hops that end with the same sort of bonds among anions, only the lowest counts, and none does where a lower way was left unjoined. Two sites that lead to one form and hop count once. Each quantity is over the sites that have it in all the methods shown, if there are at least four, and a method that lacks over a fifth of its sites isn't shown. Any groups are by the metals about the defect's anion at the start.", "film's_making": "The film is modelled by 8 cubic, periodic and stoichiometric cells of 180 atoms, with no surface and no hydrogen of their own. A learned potential cooled each from a melt, at 10 K/ps from 1,900 to 700 K, at no pressure. r²SCAN relaxed the cells to zero pressure, though a cube keeps a shear stress of about 1 GPa, and aged them: it put a vacancy (neutral, and +2) or a proton at each O, or a hydride beside each metal atom, relaxed, undid that and relaxed again, and kept any form that was over 0.04 eV lower with no O–O or metal–metal bond. A wider search can still find lower ones. A sputtered or ALD film isn't made so, and its structure may differ.", "known_errors": {"hops": "At 14 sites of seven such defects in two compositions, r²SCAN's search was repeated with about twice the starts and paths. Two, of F and Cl in an O's place, found lower starts and hadn't ended. Of the others' 14 lowest barriers, eight stayed within 0.05 eV, and six fell, by 3 to 23%, so a lower hop is often missed. Converged again in cells four times as large, in r²SCAN at the lower cutoff, 13 barriers moved by 0.06 eV (root mean square; 4% of their mean), and one of them by about 20%. Another, which moves 26 atoms, didn't converge there. At the same structures, 94 r²SCAN barriers, none of them O₂'s, differed in VASP by 0.05 eV (root mean square; 4% of their mean), and the oxide ion's by 9%. Against the RPA at the same structures, 131 barriers of F, Cl, N₂ and the oxide ion differed by 8% in r²SCAN, 4% in HSE06, 5% in DD-PBE0 and 14% in HISS (root mean squares, over their mean of 1.3 eV). These defects' prefactors weren't tested, and nor was the harmonic approximation."}, "lab_check": {"hops": "We know of no measured barrier or rate that is surely this defect's, so these values are unchecked."}, "density_g/cm³": 6.51, "sites": "8 in 8 cells, each an O that was chosen beside its cell's widest void", "sites_at_which_a_hop_was_found,_by_charge": {"0": 8}, "the barrier of the lowest hop found at charge 0 (N₂ moves to another place), in eV": {"sites": 8, "mean": {"r²SCAN": 1.87, "HSE06": 1.82, "DD-PBE0": 1.83, "HISS": 1.85}, "standard_deviation": {"r²SCAN": 1.03, "HSE06": 1.01, "DD-PBE0": 1.01, "HISS": 1.07}, "least": {"r²SCAN": 0.49, "HSE06": 0.48, "DD-PBE0": 0.48}, "most": {"r²SCAN": 3.51, "HSE06": 3.46, "DD-PBE0": 3.48, "HISS": 3.63}}, "log10 of the rate per second of the lowest hop found at charge 0 (N₂ moves to another place), at 100 °C": {"sites": 8, "mean": {"r²SCAN": -12.8, "HSE06": -12.2, "DD-PBE0": -12.3, "HISS": -12.7}, "standard_deviation": {"r²SCAN": 13.7, "HSE06": 13.4, "DD-PBE0": 13.5, "HISS": 14.0}}, "log10 of the rate per second of the lowest hop found at charge 0 (N₂ moves to another place), at 250 °C": {"sites": 8, "mean": {"r²SCAN": -5.6, "HSE06": -5.1, "DD-PBE0": -5.2, "HISS": -5.5}, "standard_deviation": {"r²SCAN": 9.7, "HSE06": 9.5, "DD-PBE0": 9.5, "HISS": 9.9}}, "log10 of the rate per second of the lowest hop found at charge 0 (N₂ moves to another place), at 400 °C": {"sites": 8, "mean": {"r²SCAN": -1.6, "HSE06": -1.2, "DD-PBE0": -1.3, "HISS": -1.5}, "standard_deviation": {"r²SCAN": 7.5, "HSE06": 7.3, "DD-PBE0": 7.4, "HISS": 7.6}}}